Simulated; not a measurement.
{"material": "P6₃/mmc C(0001) on C2/c Y₂SiO₅(20-1)", "family": "metals on semiconductors and insulators", "design": {"substrate": "Y2SiO5", "film": "C P6_3/mmc", "fit": 1}, "method": "One abrupt interface between two stoichiometric slabs in vacuum, at 0 K, with the film strained to the substrate. Indices are on the axes of each space group's standard setting. Each crystal was relaxed beforehand in r²SCAN+rVV10 in VASP. The learned potential PET-MAD ranked its faces and endings, and with D3 chose the arrangement, and but for magnetic metals and some other magnets set the film's thinning and inner displacements and each slab's far face, which DFT holds as they are. r²SCAN+rVV10 in our DFT code (PAW, 480 eV, dipole correction) relaxed up to 6 Å on each side of the interface, and the same atoms of each slab alone, for up to three pairs of endings. The values are those of the pair with the highest work of separation less the cost of its two cuts, which is the potential's less what the bare slabs gain in DFT. Band edges are those of the unstrained bulk crystals in HSE06, plus any spin–orbit shift from r²SCAN in VASP, lined up by the atoms' potentials in each slab's middle, and followed to the interface along any field there.", "check_against_measurements": {"summary": "The barriers were compared with published measurements on 249 pairs, whatever face was measured and with a pair's two barriers related by its measured gap, and were 0.45 eV off for electrons and 0.53 for holes (root mean square), with the largest misses on wide gaps. Their differences between two substrates under one metal beat predicting none, though for electrons only narrowly without the gaps of over 5 eV, but those between two metals on one substrate didn't: they were 0.44 eV off against 0.38, though 70% of those measured at 0.2 eV or more had the right sign. The works were compared with those of 62 pairs, mostly from liquid drops on ceramics or glass and then raised by 28% (the median by which the solid metals' calculated surface energies exceed their liquids' measured surface tensions), and were 0.76 J/m² too high on average, most of all on nitrides, SiC and diamond, and their differences were worse than predicting none (1.04 against 0.54 J/m²). The dipole is unchecked. Where two metals' barriers were calculated to differ by 0.65 eV or more, the measured difference was typically a third of that, so a ranking of metals is the calculation's, and may not hold in real contacts. The 25 electron barriers that were calculated at 0.6 eV or less, with 1.5 eV or more for holes, were 0.5 eV too low on average. About a fifth of the library was added after this comparison: most of its magnets, ordered alloys and semimetals, every crystal of over 24 atoms, and those with Pr, Nd or a noble gas. Eleven electron barriers with those metals, seven of them Cr's, were then 0.77 eV off, or 0.43 without Cr on BN, which was 2.2 eV too low. Three more were stopped unfinished.", "properties": {"electron barrier": {"bar": "missed, with an error in a change of substrate of 0.63 eV, against a bar of 0.40 and 1.31 for predicting no change", "least_change_taken_as_resolved": "0.65 eV"}, "hole barrier": {"bar": "missed, with an error in a change of substrate of 0.80 eV, against a bar of 0.40 and 1.71 for predicting no change", "least_change_taken_as_resolved": "0.8 eV"}}, "failed": {"a barrier's change between two metals on one substrate": "an error of 0.44 eV, against a bar of 0.40 and 0.38 for predicting no change", "work of separation": "an error in a change of 1.04 J/m², against a bar of 0.45 and 0.54 for predicting no change"}}, "known_limit": "Against measurements of liquid metals on crystals with a gap, this method's works of separation did worse than predicting no change. They are those of ideal, clean faces, and can be many times the measured ones, above all on diamond, SiC and nitrides. Our DFT code often warns that a k-mesh, which is shifted off Γ, lacks the crystal's symmetry. For 107 bulk crystals with that warning, the HSE06 gaps were within 0.1 eV of VASP's. Its effect on the slabs is untested.", "warnings": ["Only those faces of Y₂SiO₅ that have small cells were tried, so it may have one of lower energy.", "Nothing tests how far the two crystals would react in time, or whether this interface could be grown. Other faces, endings or oxygen contents can give very different values."], "caution": "Some of these results are doubtful; see the notes after them.", "substrate": {"formula": "Y2SiO5", "space_group": "C2/c", "lattice_lengths_A": [14.412, 6.704, 10.377], "face": "(20-1)", "cells_in_the_ending": 1, "outer_planes_before_relaxing": "O, YO at 1.0 Å, YSiO₂ at 1.5 Å, O at 1.6 Å", "on_the_relaxed_bare_face": "each element's outermost atom lies at a depth of 0.0 Å for O, 0.9 Å for Y and 1.1 Å for Si", "hse06_gap_eV": 6.56, "r2scan_rvv10_gap_without_spin_orbit_coupling_eV": 5.42, "spin_orbit_coupling_included": true, "bare_ionisation_energy_eV": 7.45, "bare_electron_affinity_eV": 0.89}, "film": {"formula": "C", "space_group": "P6_3/mmc", "lattice_lengths_A": [2.456, 2.456, 6.64], "face": "(0001)", "cells_in_the_ending": 1, "outer_planes_before_relaxing": "C₂, C₂ at 3.3 Å", "note": "The lattice lengths are the unstrained crystal's, and the bare levels the strained film's.", "bare_work_function_eV": 4.11}, "fit": "24 cells of C(0001) on 2 of Y₂SiO₅(20-1), with [11-20] along [112], in 119.8 Å² and 384 atoms; the film is strained by −1.6% and −2.9% in the plane and −0.2% along its normal", "values": {"electron_barrier_eV": 3.72, "hole_barrier_eV": 2.84, "work_of_separation_J_per_m2": 0.34, "shortest_distance_across_A": 2.68, "interface_dipole_eV": -0.5}, "standard_errors": {"electron_barrier_eV": 0.09, "hole_barrier_eV": 0.09, "interface_dipole_eV": 0.09}, "definitions": {"electron_barrier_eV": "The substrate's conduction edge less the Fermi level.", "hole_barrier_eV": "The Fermi level less the substrate's valence edge.", "work_of_separation_J_per_m2": "The energy to part the interface into two relaxed slabs, with the film still strained.", "shortest_distance_across_A": "The shortest distance between an atom of the substrate and one of the film.", "interface_dipole_eV": "How far joining raises the film's levels against the substrate's, from where a common vacuum level puts them.", "standard_errors": "Rough allowances for tied endings, a field in a slab, charge in r²SCAN's bands or a semimetal's gap on the k-mesh. They aren't statistical, and leave out the method's own error."}, "search": ["the learned potential PET-MAD, with D3's dispersion, relaxed 32 placings, and has a work of separation of 0.27 J/m² for this one", "Y₂SiO₅ ends, before relaxing and in one cell of its face, in O, YO at 1.0 Å, YSiO₂ at 1.5 Å, O at 1.6 Å", "C ends, before relaxing and in one cell of its face, in C₂, C₂ at 3.3 Å"], "other_endings": [], "bonding": "shortest distance across 2.68 Å (C–O, the film's atom first); contacts within 1.17 times their covalent radii and 0.7 Å of both atoms' shortest: none", "structure": {"cell_A": [[3.352, 8.938, 0.0], [-13.408, 0.0, 0.0], [0.0, 0.0, 48.0]], "symbols": "O O Y O Si Y O O O O Y Si O Y O O O O Y O Si Y O O O O Y Si O Y O O O O Y O Si Y O O O O Y Si O Y O O O O Y O Si Y O O O O Y Si O Y O O O O Y O Si Y O O O O Y Si O Y O O O O Y O Si Y O O O O Y Si O Y O O O O Y O Si Y O O O O Y Si O Y O O O O Y O Si Y O O O O Y Si O Y O O O O Y O Si Y O O O O Y Si O Y O O O O Y O Si Y O O O O Y Si O Y O O O O Y O Si Y O O O O Y Si O Y O O O O Y O Si Y O O O O Y Si O Y O O C C C C C C C C C C C C C C C C C C C C C C C C C C C C C C C C C C C C C C C C C C C C C C C C C C C C C C C C C C C C C C C C C C C C C C C C C C C C C C C C C C C C C C C C C C C C C C C C C C C C C C C C C C C C C C C C C C C C C C C C C C C C C C C C C C C C C C C C C C C C C C C C C C C C C C C C C C C C C C C C C C C C C C C C C C C C C C C C C C C C C C C C C C C C C C C C", "substrate_atoms": 192, "positions_from_the_learned_potential_A": [[-3.57, 0.92, 7.22], [-6.35, 5.81, 7.77], [-8.45, 5.24, 8.16], [-8.47, 7.51, 8.18], [-3.95, 1.95, 8.37], [-6.34, 7.99, 8.35], [-4.18, 8.72, 8.59], [-3.12, 3.39, 8.25], [-3.52, 6.13, 9.19], [-3.28, 1.19, 9.7], [-1.08, 1.94, 9.24], [-9.75, 7.71, 9.17], [-5.48, 2.35, 8.84], [-5.26, 4.76, 9.33], [-7.47, 4.15, 9.71], [-5.9, 6.86, 10.32], [-9.22, 8.21, 10.61], [-7.32, 1.83, 11.27], [-4.99, 1.26, 11.42], [-5.25, 3.86, 11.6], [-6.11, 7.22, 11.88], [-7.52, 4.04, 11.94], [-2.87, 4.97, 12.04], [-6.78, 8.68, 12.15], [-3.34, 2.42, 12.5], [-7.14, 6.15, 12.53], [-9.21, 7.12, 12.62], [-3.96, 3.92, 12.63], [-4.77, 7.29, 12.83], [-1.64, 0.92, 13.02], [-6.06, 0.38, 13.23], [-7.69, 2.97, 13.89], [-4.33, 4.36, 14.14], [-2.7, 6.96, 14.81], [-4.99, 6.41, 15.01], [-1.41, 0.04, 15.21], [-7.32, 3.41, 15.4], [-5.86, 0.22, 15.42], [-3.79, 1.18, 15.5], [-6.7, 4.91, 15.53], [-6.71, 7.56, 16.04], [-6.27, 2.36, 16.07], [-4.2, 3.32, 16.16], [-2.74, 0.13, 16.17], [-1.94, 3.5, 16.37], [-8.41, 6.06, 16.56], [-4.0, 5.52, 16.77], [-9.07, 8.11, 17.43], [-2.37, 0.57, 17.68], [-4.0, 3.16, 18.34], [-1.71, 2.62, 18.55], [-8.64, 5.18, 18.74], [-9.44, 8.55, 18.94], [-4.2, 5.36, 18.96], [-6.27, 6.33, 19.04], [-6.71, 1.12, 19.07], [-6.7, 3.77, 19.58], [-3.79, 7.5, 19.61], [-5.86, 8.47, 19.7], [-7.32, 5.27, 19.71], [-8.12, 8.64, 19.91], [-4.99, 2.27, 20.1], [-2.7, 1.73, 20.31], [-4.33, 4.32, 20.97], [-7.69, 5.71, 21.22], [-6.06, 8.31, 21.88], [-8.35, 7.76, 22.09], [-4.77, 1.39, 22.28], [-3.93, 4.75, 22.48], [-2.48, 1.54, 22.49], [-7.11, 2.57, 22.44], [-3.34, 6.26, 22.55], [-6.82, 0.04, 22.92], [-2.84, 3.71, 23.07], [-7.49, 4.64, 23.17], [-6.13, 1.49, 23.17], [-5.22, 4.83, 23.52], [-4.99, 7.41, 23.66], [-7.31, 6.85, 23.83], [-2.46, 0.47, 24.53], [-5.94, 1.88, 24.72], [-7.47, 4.54, 25.42], [-5.24, 3.94, 25.79], [-5.5, 6.38, 26.25], [-3.03, 0.99, 25.96], [-7.78, 6.74, 25.87], [-3.27, 7.45, 25.32], [-3.51, 2.56, 25.91], [-3.19, 5.26, 26.82], [-7.55, 8.92, 26.49], [-6.36, 0.71, 26.65], [-3.95, 6.72, 26.67], [-1.79, 1.18, 26.99], [-1.75, 3.45, 27.01], [-6.34, 2.85, 27.29], [-3.51, 7.76, 27.79], [-10.28, 0.92, 7.22], [0.35, 5.81, 7.77], [-1.75, 5.24, 8.16], [-1.77, 7.51, 8.18], [-10.65, 1.95, 8.37], [0.36, 7.99, 8.35], [2.53, 8.72, 8.59], [-9.82, 3.39, 8.25], [-10.23, 6.13, 9.19], [-9.98, 1.19, 9.7], [-7.79, 1.94, 9.24], [-3.04, 7.71, 9.17], [-12.18, 2.35, 8.84], [1.45, 4.76, 9.33], [-0.76, 4.15, 9.71], [0.81, 6.86, 10.32], [-2.51, 8.21, 10.61], [-0.61, 1.83, 11.27], [-11.69, 1.26, 11.42], [-11.96, 3.86, 11.6], [0.59, 7.22, 11.88], [-0.81, 4.04, 11.94], [-9.57, 4.97, 12.04], [-0.07, 8.68, 12.15], [-10.05, 2.42, 12.5], [-0.44, 6.15, 12.53], [-2.5, 7.12, 12.62], [-10.67, 3.92, 12.63], [1.94, 7.29, 12.83], [-8.35, 0.92, 13.02], [-12.76, 0.38, 13.23], [-0.98, 2.97, 13.89], [-11.04, 4.36, 14.14], [-9.41, 6.96, 14.81], [1.71, 6.41, 15.01], [-8.12, 0.04, 15.21], [-0.61, 3.41, 15.4], [-12.56, 0.22, 15.42], [-10.49, 1.18, 15.5], [0.01, 4.91, 15.53], [-0.01, 7.56, 16.04], [0.44, 2.36, 16.07], [-10.9, 3.32, 16.16], [-9.44, 0.13, 16.17], [-8.64, 3.5, 16.37], [-1.71, 6.06, 16.56], [-10.7, 5.52, 16.77], [-2.37, 8.11, 17.43], [-9.07, 0.57, 17.68], [-10.7, 3.16, 18.34], [-8.41, 2.62, 18.55], [-1.94, 5.18, 18.74], [-2.74, 8.55, 18.94], [-10.9, 5.36, 18.96], [0.44, 6.33, 19.04], [-0.01, 1.12, 19.07], [0.01, 3.77, 19.58], [-10.49, 7.5, 19.61], [0.85, 8.47, 19.7], [-0.61, 5.27, 19.71], [-1.41, 8.64, 19.91], [-11.7, 2.27, 20.1], [-9.41, 1.73, 20.31], [-11.04, 4.32, 20.97], [-0.98, 5.71, 21.22], [0.65, 8.31, 21.88], [-1.64, 7.76, 22.09], [-11.47, 1.39, 22.28], [-10.64, 4.75, 22.48], [-9.18, 1.54, 22.49], [-0.4, 2.57, 22.44], [-10.05, 6.26, 22.55], [-0.11, 0.04, 22.91], [-9.54, 3.71, 23.07], [-0.79, 4.64, 23.17], [-12.84, 1.49, 23.17], [1.48, 4.83, 23.52], [1.72, 7.41, 23.66], [-0.6, 6.85, 23.83], [-9.17, 0.48, 24.53], [-12.64, 1.88, 24.72], [-0.78, 4.55, 25.42], [1.45, 3.93, 25.78], [1.22, 6.35, 26.25], [-9.74, 0.99, 25.96], [-1.07, 6.75, 25.87], [-9.97, 7.47, 25.33], [-10.21, 2.56, 25.93], [-9.84, 5.29, 26.83], [-0.84, 8.92, 26.48], [-13.07, 0.72, 26.66], [-10.64, 6.73, 26.67], [-8.49, 1.17, 26.99], [-8.45, 3.45, 27.02], [0.35, 2.86, 27.28], [-10.24, 7.78, 27.8], [-7.26, 3.77, 40.78], [-8.56, 4.27, 40.78], [-7.25, 3.79, 37.25], [-8.33, 2.92, 37.25], [-7.28, 3.73, 33.71], [-8.58, 4.22, 33.71], [-7.34, 3.68, 30.19], [-8.41, 2.81, 30.16], [-8.8, 5.63, 40.78], [-10.1, 6.13, 40.78], [-8.79, 5.65, 37.25], [-9.86, 4.78, 37.25], [-8.82, 5.58, 33.77], [-10.12, 6.09, 33.79], [-8.88, 5.55, 30.31], [-9.96, 4.68, 30.19], [-8.1, 1.54, 40.78], [-9.4, 2.03, 40.78], [-8.09, 1.55, 37.25], [-9.17, 0.68, 37.25], [-8.11, 1.48, 33.75], [-9.41, 1.99, 33.73], [-8.18, 1.45, 30.33], [-9.26, 0.58, 30.41], [-9.64, 3.4, 40.78], [-10.94, 3.9, 40.78], [-9.63, 3.41, 37.25], [-10.7, 2.55, 37.25], [-9.65, 3.35, 33.69], [-10.95, 3.85, 33.68], [-9.73, 3.3, 30.11], [-10.8, 2.43, 30.2], [-11.17, 5.26, 40.78], [0.94, 5.76, 40.78], [-11.16, 5.28, 37.25], [1.17, 4.41, 37.25], [-11.19, 5.22, 33.74], [0.92, 5.72, 33.75], [-11.26, 5.17, 30.24], [1.08, 4.3, 30.16], [-5.59, 8.24, 40.78], [-6.89, 8.74, 40.78], [-5.58, 8.26, 37.25], [-6.65, 7.39, 37.25], [-5.6, 8.19, 33.84], [-6.9, 8.69, 33.83], [-5.67, 8.15, 30.5], [-6.74, 7.28, 30.47], [-10.47, 1.16, 40.78], [-11.77, 1.66, 40.78], [-10.47, 1.18, 37.25], [-11.54, 0.31, 37.25], [-10.49, 1.12, 33.77], [-11.79, 1.62, 33.74], [-10.56, 1.07, 30.35], [-11.63, 0.2, 30.47], [-12.01, 3.03, 40.78], [0.1, 3.52, 40.78], [-12.0, 3.04, 37.25], [0.33, 2.17, 37.25], [-12.03, 2.98, 33.69], [0.08, 3.48, 33.67], [-12.09, 2.92, 30.19], [0.24, 2.06, 30.29], [-0.14, 4.89, 40.78], [-1.44, 5.38, 40.78], [-0.13, 4.9, 37.25], [-1.2, 4.03, 37.25], [-0.15, 4.85, 33.7], [-1.45, 5.34, 33.73], [-0.22, 4.8, 30.15], [-1.3, 3.93, 30.1], [-6.42, 6.0, 40.78], [-7.72, 6.5, 40.78], [-6.42, 6.02, 37.25], [-7.49, 5.15, 37.25], [-6.44, 5.96, 33.8], [-7.75, 6.45, 33.82], [-6.5, 5.92, 30.36], [-7.58, 5.05, 30.25], [-7.96, 7.87, 40.78], [-9.26, 8.36, 40.78], [-7.95, 7.88, 37.25], [-9.03, 7.01, 37.25], [-7.98, 7.82, 33.85], [-9.27, 8.32, 33.85], [-8.05, 7.77, 30.5], [-9.12, 6.9, 30.48], [-12.85, 0.79, 40.78], [-0.74, 1.29, 40.78], [-12.84, 0.81, 37.25], [2.85, 8.88, 37.25], [-12.86, 0.75, 33.79], [-0.75, 1.24, 33.77], [-12.93, 0.7, 30.46], [2.75, 8.77, 30.54], [-0.98, 2.65, 40.78], [-2.28, 3.15, 40.78], [-0.97, 2.67, 37.25], [-2.04, 1.8, 37.25], [-0.99, 2.61, 33.7], [-2.3, 3.11, 33.7], [-1.06, 2.55, 30.21], [-2.14, 1.69, 30.33], [-2.51, 4.52, 40.78], [-3.81, 5.01, 40.78], [-2.5, 4.53, 37.25], [-3.58, 3.66, 37.25], [-2.52, 4.47, 33.7], [-3.83, 4.96, 33.74], [-2.6, 4.44, 30.14], [-3.68, 3.56, 30.19], [-10.33, 7.49, 40.78], [1.77, 7.99, 40.78], [-10.33, 7.51, 37.25], [2.01, 6.64, 37.25], [-10.35, 7.45, 33.84], [1.76, 7.95, 33.85], [-10.42, 7.4, 30.53], [1.92, 6.53, 30.4], [-1.81, 0.42, 40.78], [-3.11, 0.92, 40.78], [-1.81, 0.44, 37.25], [0.47, 8.5, 37.25], [-1.83, 0.38, 33.82], [-3.13, 0.87, 33.8], [-1.9, 0.33, 30.48], [0.38, 8.39, 30.48], [-3.35, 2.28, 40.78], [-4.65, 2.78, 40.78], [-3.34, 2.3, 37.25], [-4.42, 1.43, 37.25], [-3.36, 2.23, 33.74], [-4.66, 2.73, 33.73], [-3.44, 2.19, 30.28], [-4.51, 1.32, 30.4], [-4.89, 4.14, 40.78], [-6.19, 4.64, 40.78], [-4.88, 4.16, 37.25], [-5.95, 3.29, 37.25], [-4.91, 4.09, 33.72], [-6.21, 4.6, 33.74], [-4.97, 4.06, 30.24], [-6.04, 3.18, 30.27], [0.7, 7.12, 40.78], [-0.6, 7.62, 40.78], [0.71, 7.14, 37.25], [-0.37, 6.27, 37.25], [0.68, 7.08, 33.82], [-0.62, 7.57, 33.84], [0.62, 7.03, 30.41], [-0.45, 6.16, 30.29], [-4.19, 0.05, 40.78], [-5.49, 0.54, 40.78], [-4.18, 0.06, 37.25], [-1.9, 8.13, 37.25], [-4.21, 0.0, 33.84], [-5.5, 0.51, 33.82], [-0.92, 8.89, 30.47], [-1.99, 8.02, 30.49], [-5.72, 1.91, 40.78], [-7.02, 2.41, 40.78], [-5.72, 1.93, 37.25], [-6.79, 1.06, 37.25], [-5.75, 1.87, 33.76], [-7.05, 2.36, 33.73], [-5.81, 1.82, 30.37], [-6.89, 0.95, 30.43], [-1.67, 6.75, 40.78], [-2.97, 7.25, 40.78], [-1.67, 6.77, 37.25], [-2.74, 5.9, 37.25], [-1.7, 6.71, 33.8], [-3.0, 7.21, 33.82], [-1.75, 6.66, 30.37], [-2.83, 5.8, 30.3], [-3.21, 8.61, 40.78], [-7.86, 0.17, 40.78], [-3.2, 8.63, 37.25], [-4.28, 7.76, 37.25], [-3.22, 8.57, 33.83], [-7.88, 0.12, 33.82], [-3.29, 8.52, 30.52], [-4.37, 7.65, 30.51], [-4.05, 6.38, 40.78], [-5.35, 6.87, 40.78], [-4.04, 6.39, 37.25], [-5.12, 5.52, 37.25], [-4.07, 6.33, 33.8], [-5.37, 6.83, 33.83], [-4.13, 6.29, 30.4], [-5.2, 5.43, 30.32]], "relaxed_positions_A": [[-3.57, 0.92, 7.22], [-6.35, 5.81, 7.77], [-8.45, 5.24, 8.16], [-8.47, 7.51, 8.18], [-3.95, 1.95, 8.37], [-6.34, 7.99, 8.35], [-4.18, 8.72, 8.59], [-3.12, 3.39, 8.25], [-3.52, 6.13, 9.19], [-3.28, 1.19, 9.7], [-1.08, 1.94, 9.24], [-9.75, 7.71, 9.17], [-5.48, 2.35, 8.84], [-5.26, 4.76, 9.33], [-7.47, 4.15, 9.71], [-5.9, 6.86, 10.32], [-9.22, 8.21, 10.61], [-7.32, 1.83, 11.27], [-4.99, 1.26, 11.42], [-5.25, 3.86, 11.6], [-6.11, 7.22, 11.88], [-7.52, 4.04, 11.94], [-2.87, 4.97, 12.04], [-6.78, 8.68, 12.15], [-3.34, 2.42, 12.5], [-7.14, 6.15, 12.53], [-9.21, 7.12, 12.62], [-3.96, 3.92, 12.63], [-4.77, 7.29, 12.83], [-1.64, 0.92, 13.02], [-6.06, 0.38, 13.23], [-7.69, 2.97, 13.89], [-4.33, 4.36, 14.14], [-2.7, 6.96, 14.81], [-4.99, 6.41, 15.01], [-1.41, 0.04, 15.21], [-7.32, 3.41, 15.4], [-5.86, 0.22, 15.42], [-3.79, 1.18, 15.5], [-6.7, 4.91, 15.53], [-6.71, 7.56, 16.04], [-6.27, 2.36, 16.07], [-4.2, 3.32, 16.16], [-2.74, 0.13, 16.17], [-1.94, 3.5, 16.37], [-8.41, 6.06, 16.56], [-4.0, 5.52, 16.77], [-9.07, 8.11, 17.43], [-2.37, 0.57, 17.68], [-4.0, 3.16, 18.34], [-1.71, 2.62, 18.55], [-8.64, 5.18, 18.74], [-9.44, 8.55, 18.94], [-4.2, 5.36, 18.96], [-6.27, 6.33, 19.04], [-6.71, 1.12, 19.07], [-6.7, 3.77, 19.58], [-3.79, 7.5, 19.61], [-5.86, 8.47, 19.7], [-7.32, 5.27, 19.71], [-8.12, 8.64, 19.91], [-4.99, 2.27, 20.1], [-2.7, 1.73, 20.31], [-4.33, 4.32, 20.97], [-7.69, 5.71, 21.22], [-6.06, 8.31, 21.88], [-8.35, 7.76, 22.09], [-4.77, 1.39, 22.28], [-3.94, 4.75, 22.48], [-2.47, 1.53, 22.48], [-7.11, 2.58, 22.45], [-3.33, 6.26, 22.57], [-6.82, 0.04, 22.92], [-2.85, 3.7, 23.08], [-7.51, 4.64, 23.17], [-6.13, 1.5, 23.17], [-5.23, 4.84, 23.52], [-4.99, 7.41, 23.67], [-7.31, 6.85, 23.84], [-2.49, 0.48, 24.53], [-5.94, 1.88, 24.73], [-7.46, 4.53, 25.42], [-5.25, 3.93, 25.75], [-5.45, 6.35, 26.22], [-3.02, 0.99, 25.97], [-7.77, 6.73, 25.87], [-3.25, 7.49, 25.33], [-3.52, 2.56, 25.97], [-3.08, 5.32, 26.84], [-7.52, 8.9, 26.52], [-6.33, 0.73, 26.68], [-3.92, 6.74, 26.66], [-1.76, 1.18, 26.97], [-1.73, 3.45, 27.03], [-6.33, 2.88, 27.3], [-3.55, 7.8, 27.79], [-10.28, 0.92, 7.22], [0.35, 5.81, 7.77], [-1.75, 5.24, 8.16], [-1.77, 7.51, 8.18], [-10.65, 1.95, 8.37], [0.36, 7.99, 8.35], [2.53, 8.72, 8.59], [-9.82, 3.39, 8.25], [-10.23, 6.13, 9.19], [-9.98, 1.19, 9.7], [-7.79, 1.94, 9.24], [-3.04, 7.71, 9.17], [-12.18, 2.35, 8.84], [1.45, 4.76, 9.33], [-0.76, 4.15, 9.71], [0.81, 6.86, 10.32], [-2.51, 8.21, 10.61], [-0.61, 1.83, 11.27], [-11.69, 1.26, 11.42], [-11.96, 3.86, 11.6], [0.59, 7.22, 11.88], [-0.81, 4.04, 11.94], [-9.57, 4.97, 12.04], [-0.07, 8.68, 12.15], [-10.05, 2.42, 12.5], [-0.44, 6.15, 12.53], [-2.5, 7.12, 12.62], [-10.67, 3.92, 12.63], [1.94, 7.29, 12.83], [-8.35, 0.92, 13.02], [-12.76, 0.38, 13.23], [-0.98, 2.97, 13.89], [-11.04, 4.36, 14.14], [-9.41, 6.96, 14.81], [1.71, 6.41, 15.01], [-8.12, 0.04, 15.21], [-0.61, 3.41, 15.4], [-12.56, 0.22, 15.42], [-10.49, 1.18, 15.5], [0.01, 4.91, 15.53], [-0.01, 7.56, 16.04], [0.44, 2.36, 16.07], [-10.9, 3.32, 16.16], [-9.44, 0.13, 16.17], [-8.64, 3.5, 16.37], [-1.71, 6.06, 16.56], [-10.7, 5.52, 16.77], [-2.37, 8.11, 17.43], [-9.07, 0.57, 17.68], [-10.7, 3.16, 18.34], [-8.41, 2.62, 18.55], [-1.94, 5.18, 18.74], [-2.74, 8.55, 18.94], [-10.9, 5.36, 18.96], [0.44, 6.33, 19.04], [-0.01, 1.12, 19.07], [0.01, 3.77, 19.58], [-10.49, 7.5, 19.61], [0.85, 8.47, 19.7], [-0.61, 5.27, 19.71], [-1.41, 8.64, 19.91], [-11.7, 2.27, 20.1], [-9.41, 1.73, 20.31], [-11.04, 4.32, 20.97], [-0.98, 5.71, 21.22], [0.65, 8.31, 21.88], [-1.64, 7.76, 22.09], [-11.47, 1.39, 22.28], [-10.64, 4.75, 22.48], [-9.18, 1.53, 22.48], [-0.41, 2.58, 22.45], [-10.04, 6.26, 22.57], [-0.12, 0.04, 22.92], [-9.55, 3.7, 23.08], [-0.81, 4.65, 23.17], [-12.84, 1.5, 23.17], [1.47, 4.84, 23.52], [1.72, 7.42, 23.67], [-0.6, 6.85, 23.84], [-9.2, 0.48, 24.52], [-12.64, 1.88, 24.73], [-0.76, 4.54, 25.42], [1.46, 3.93, 25.75], [1.25, 6.34, 26.23], [-9.73, 0.99, 25.96], [-1.06, 6.74, 25.87], [-9.96, 7.49, 25.33], [-10.22, 2.56, 25.96], [-9.78, 5.32, 26.83], [-0.82, 8.9, 26.53], [-13.03, 0.73, 26.68], [-10.62, 6.74, 26.66], [-8.46, 1.18, 26.96], [-8.44, 3.45, 27.02], [0.38, 2.88, 27.29], [-10.25, 7.8, 27.79], [-7.31, 3.74, 40.51], [-8.61, 4.24, 40.51], [-7.3, 3.76, 36.98], [-8.38, 2.89, 36.98], [-7.31, 3.69, 33.6], [-8.61, 4.18, 33.59], [-7.35, 3.75, 30.18], [-8.42, 2.88, 30.16], [-8.85, 5.61, 40.51], [-10.15, 6.1, 40.51], [-8.84, 5.62, 36.98], [-9.91, 4.75, 36.98], [-8.84, 5.55, 33.63], [-10.15, 6.04, 33.64], [-8.89, 5.62, 30.27], [-9.96, 4.75, 30.19], [-8.15, 1.51, 40.51], [-9.45, 2.01, 40.51], [-8.14, 1.53, 36.98], [-9.21, 0.66, 36.98], [-8.14, 1.45, 33.63], [-9.45, 1.94, 33.61], [-8.19, 1.51, 30.26], [-9.26, 0.64, 30.3], [-9.68, 3.37, 40.51], [-10.98, 3.87, 40.51], [-9.68, 3.39, 36.98], [-10.75, 2.52, 36.98], [-9.68, 3.31, 33.58], [-10.98, 3.81, 33.57], [-9.73, 3.38, 30.12], [-10.8, 2.51, 30.14], [-11.22, 5.23, 40.51], [0.89, 5.73, 40.51], [-11.21, 5.25, 36.98], [1.12, 4.38, 36.98], [-11.22, 5.17, 33.6], [0.89, 5.67, 33.61], [-11.26, 5.24, 30.22], [1.07, 4.37, 30.13], [-5.63, 8.21, 40.51], [-6.93, 8.71, 40.51], [-5.63, 8.23, 36.98], [-6.7, 7.36, 36.98], [-5.63, 8.15, 33.67], [-6.93, 8.65, 33.67], [-5.67, 8.22, 30.38], [-6.75, 7.35, 30.35], [-10.52, 1.14, 40.51], [-11.82, 1.63, 40.51], [-10.52, 1.15, 36.98], [-11.59, 0.28, 36.98], [-10.52, 1.08, 33.63], [-11.82, 1.58, 33.61], [-10.57, 1.14, 30.24], [-11.64, 0.27, 30.33], [-12.06, 3.0, 40.51], [0.05, 3.5, 40.51], [-12.05, 3.02, 36.98], [0.28, 2.15, 36.98], [-12.06, 2.94, 33.57], [0.05, 3.44, 33.57], [-12.1, 3.0, 30.14], [0.23, 2.13, 30.22], [-0.19, 4.86, 40.51], [-1.49, 5.36, 40.51], [-0.18, 4.88, 36.98], [-1.25, 4.01, 36.98], [-0.18, 4.81, 33.58], [-1.48, 5.3, 33.59], [-0.23, 4.87, 30.13], [-1.3, 4.0, 30.1], [-6.47, 5.98, 40.51], [-7.77, 6.48, 40.51], [-6.46, 6.0, 36.98], [-7.54, 5.13, 36.98], [-6.47, 5.92, 33.63], [-7.77, 6.42, 33.65], [-6.51, 5.99, 30.27], [-7.58, 5.12, 30.22], [-8.01, 7.84, 40.51], [-9.31, 8.34, 40.51], [-8.0, 7.86, 36.98], [-9.07, 6.99, 36.98], [-8.01, 7.78, 33.67], [-9.31, 8.28, 33.68], [-8.05, 7.84, 30.38], [-9.13, 6.98, 30.39], [-12.9, 0.77, 40.51], [-0.79, 1.26, 40.51], [-12.89, 0.78, 36.98], [2.8, 8.85, 36.98], [-12.9, 0.71, 33.65], [-0.79, 1.2, 33.64], [-12.94, 0.77, 30.34], [2.75, 8.84, 30.43], [-1.03, 2.63, 40.51], [-2.33, 3.12, 40.51], [-1.02, 2.64, 36.98], [-2.09, 1.77, 36.98], [-1.02, 2.57, 33.59], [-2.33, 3.06, 33.58], [-1.07, 2.63, 30.18], [-2.14, 1.76, 30.26], [-2.56, 4.49, 40.51], [-3.86, 4.99, 40.51], [-2.55, 4.51, 36.98], [-3.63, 3.64, 36.98], [-2.55, 4.43, 33.58], [-3.86, 4.92, 33.6], [-2.61, 4.5, 30.14], [-3.68, 3.62, 30.15], [-10.38, 7.47, 40.51], [1.72, 7.97, 40.51], [-10.38, 7.49, 36.98], [1.96, 6.62, 36.98], [-10.38, 7.41, 33.68], [1.73, 7.9, 33.68], [-10.43, 7.47, 30.44], [1.91, 6.6, 30.35], [-1.86, 0.39, 40.51], [-3.16, 0.89, 40.51], [-1.86, 0.41, 36.98], [0.42, 8.48, 36.98], [-1.86, 0.33, 33.67], [-3.16, 0.83, 33.66], [-1.9, 0.39, 30.38], [0.38, 8.46, 30.38], [-3.4, 2.25, 40.51], [-4.7, 2.75, 40.51], [-3.39, 2.27, 36.98], [-4.47, 1.4, 36.98], [-3.4, 2.19, 33.62], [-4.7, 2.69, 33.61], [-3.44, 2.26, 30.21], [-4.52, 1.39, 30.3], [-4.94, 4.12, 40.51], [-6.24, 4.61, 40.51], [-4.93, 4.13, 36.98], [-6.0, 3.26, 36.98], [-4.93, 4.06, 33.6], [-6.23, 4.55, 33.6], [-4.98, 4.12, 30.19], [-6.05, 3.25, 30.21], [0.65, 7.1, 40.51], [-0.65, 7.59, 40.51], [0.66, 7.11, 36.98], [-0.42, 6.24, 36.98], [0.66, 7.04, 33.66], [-0.64, 7.54, 33.67], [0.61, 7.1, 30.34], [-0.46, 6.23, 30.24], [-4.24, 0.02, 40.51], [-5.54, 0.52, 40.51], [-4.23, 0.04, 36.98], [-1.95, 8.11, 36.98], [-4.24, -0.04, 33.68], [-5.54, 0.46, 33.67], [-0.93, 8.96, 30.37], [-2.0, 8.09, 30.41], [-5.77, 1.88, 40.51], [-7.07, 2.38, 40.51], [-5.77, 1.9, 36.98], [-6.84, 1.03, 36.98], [-5.77, 1.82, 33.64], [-7.07, 2.32, 33.62], [-5.82, 1.89, 30.28], [-6.89, 1.02, 30.35], [-1.72, 6.72, 40.51], [-3.02, 7.22, 40.51], [-1.72, 6.74, 36.98], [-2.79, 5.87, 36.98], [-1.72, 6.67, 33.64], [-3.02, 7.16, 33.66], [-1.76, 6.73, 30.31], [-2.84, 5.87, 30.25], [-3.26, 8.59, 40.51], [-7.91, 0.15, 40.51], [-3.25, 8.6, 36.98], [-4.33, 7.73, 36.98], [-3.26, 8.52, 33.68], [-7.91, 0.08, 33.67], [-3.3, 8.59, 30.44], [-4.37, 7.72, 30.42], [-4.1, 6.35, 40.51], [-5.4, 6.85, 40.51], [-4.09, 6.37, 36.98], [-5.16, 5.5, 36.98], [-4.09, 6.29, 33.64], [-5.4, 6.78, 33.66], [-4.14, 6.36, 30.33], [-5.21, 5.49, 30.25]], "largest_force_eV_per_A": 0.195}, "notes_on_the_results": {"warnings": ["C has few states at its Fermi level, which its faces, strain or doping can therefore move, and it's calculated without spin–orbit coupling. On this k-mesh its slab shows a gap of 0.19 eV, within which that level is unsure, and the standard errors allow half of it."]}, "run_times": ["structure search with the learned potential PET-MAD and D3 (384 atoms): 2,290 s on 16 vCPUs (Intel Xeon).", "r²SCAN+rVV10 potentials and edges of a bulk crystal in our DFT code (32 atoms): 22 s on 16 vCPUs (Intel Xeon).", "HSE06 band edges of a bulk crystal in our DFT code (32 atoms): 7 s on 60 vCPUs (AMD EPYC).", "r²SCAN+rVV10 relaxation of a slab in our DFT code, 4 runs (192 to 384 atoms): 337 to 3,868 s each on 16 vCPUs (Intel Xeon).", "r²SCAN+rVV10 single point of a slab in our DFT code, 2 runs (192 to 384 atoms): 132 to 640 s each on 60 vCPUs (AMD EPYC, Intel Xeon).", "r²SCAN+rVV10 single point of a slab in our DFT code (192 atoms): 109 s on 16 vCPUs (AMD EPYC)."]}